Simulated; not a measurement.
{"formula": "Ca2Ag6Al3", "space_group": "R-3c", "property": "Bader charges", "method": {"name": "r²SCAN, with Bader's analysis of the density", "program": "our DFT code", "known_error": "In our tests on over 100 crystals, our DFT code's and VASP's mean charges of an element differed by 0.01 e in the median, and by about 0.3 e at most, in perchlorates, where our DFT code's match a calculation with all the electrons."}, "notes": ["A Bader charge is not an oxidation state: in a salt it's usually smaller, and in an alloy it also counts how the atoms share the space.", "Our own script averages the atoms' charges, and gives any maximum of the density on a bond between two like atoms of a non-metal or metalloid to those atoms.", "Electrons between the atoms, as in an electride, count as an atom's unless the density has a maximum there."], "structure": {"cell": {"a": 8.326, "c": 22.137}, "sites": [["Ca", "12c", 0, 0, 0.0911], ["Ag", "36f", 0.015, 0.3687, 0.3493], ["Al", "18e", 0.1932, 0, 0.25]], "relaxed_in": "r²SCAN", "starting_structure": "a guess, made by putting other elements into another crystal's structure, and relaxing or resizing it with learned potentials"}, "values": {"mean_charges_e": {"Ca": 1.45, "Ag": -0.99, "Al": 1.02}, "mean_basin_volumes_Å3": {"Ca": 14.8, "Ag": 25.8, "Al": 12.4}}, "ground_state": {"method": "r²SCAN", "program": "our DFT code", "energy_above_hull_meV_per_atom": 0, "magnetic_order": "none"}, "run_times": {"this_property": ["Our DFT code, r²SCAN single point with Bader charges (22 atoms, 6×6×6 k-mesh): 33 s on 16 vCPUs (Intel Xeon)."]}}